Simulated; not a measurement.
{"material": "amorphous Ga₁₀Ge₅Sb₅Te₈₀", "family": "chalcogenide glasses", "design": {"Ge": 5, "As": 0, "Sb": 5, "Si": 0, "Ga": 10, "chalcogens": {"Te": 100}}, "nominal_atomic_percent": {"Ga": 10, "Ge": 5, "Sb": 5, "Te": 80.0}, "method": "One small cell of this glass, which a learned potential quenched from the melt. r²SCAN-D3 in the DFT code relaxed the atoms without spin, in a cell whose volume the potential had set, and HSE06 was run on the result. A gap lies between a cell's highest filled and lowest empty levels at Γ. The gap without tail states leaves about four orbitals per hundred atoms out of each band. The formation energy is from the elements' crystals, with no correction. The quench is many orders of magnitude faster than any real melt's, and the glass has no hydrogen or pores, so a deposited film may be denser or lighter. This composition may crystallise or unmix when it is really melted. In tests r²SCAN-D3 lowered the potential's resting cells by 20 to 75 meV/atom, so the potential's structures are approximate.", "check_against_measurements": "None of these values has been checked against measurements.", "atoms_in_the_cell": {"Ga": 8, "Ge": 4, "Sb": 4, "Te": 64}, "shows_crystalline_order": false, "formation_energy_ev_per_atom": -0.023, "r2scan_gap_ev": 0.387, "r2scan_gap_without_tail_states_ev": 0.957, "hse06_gap_ev": 0.59, "hse06_gap_without_tail_states_ev": 1.292, "relaxation": {"converged": true, "steps": 26, "energy_change_ev": -3.478, "largest_force_left_ev_per_angstrom": 0.041}, "structure_from_the_learned_potential": {"cubic_cell_side_angstrom": 14.128, "positions_angstrom": {"Ga": [[8.049, 2.547, 7.291], [5.611, 4.073, 4.126], [8.457, 10.111, 12.147], [9.471, 12.53, 0.159], [12.44, 10.765, 10.166], [11.71, 4.685, 13.764], [4.017, 7.348, 5.404], [1.15, 8.697, 7.421]], "Ge": [[2.668, 12.126, 0.017], [8.743, 2.088, 13.312], [7.484, 12.968, 6.293], [12.389, 9.67, 5.612]], "Sb": [[10.987, 13.496, 7.478], [2.535, 4.247, 7.838], [9.834, 4.192, 10.408], [2.286, 1.555, 1.886]], "Te": [[12.614, 8.617, 11.623], [0.843, 9.339, 4.903], [5.234, 13.976, 5.396], [10.506, 3.292, 7.781], [6.399, 13.155, 11.749], [1.401, 0.198, 13.66], [9.685, 7.066, 6.12], [6.382, 6.293, 5.223], [9.978, 7.98, 12.264], [12.818, 6.702, 0.962], [0.966, 10.451, 1.086], [9.716, 7.321, 8.906], [7.839, 0.202, 8.501], [4.114, 9.769, 4.224], [12.424, 6.687, 5.661], [3.567, 7.883, 7.917], [13.505, 12.568, 6.332], [1.841, 5.335, 10.472], [8.867, 0.605, 1.334], [11.564, 2.722, 4.659], [0.689, 10.954, 8.869], [2.479, 14.033, 8.972], [13.584, 3.443, 2.827], [12.737, 12.821, 11.848], [10.519, 10.852, 8.4], [9.256, 12.647, 11.601], [3.706, 11.213, 11.927], [6.471, 1.813, 12.015], [2.895, 3.355, 12.096], [4.746, 12.449, 1.581], [7.238, 10.388, 6.7], [2.944, 8.55, 1.369], [6.905, 10.056, 3.988], [2.022, 7.09, 13.241], [1.844, 13.528, 3.72], [9.465, 4.116, 3.596], [6.95, 7.488, 9.16], [6.13, 5.004, 12.179], [13.58, 6.841, 8.19], [4.293, 2.226, 8.768], [6.383, 4.247, 8.397], [13.206, 13.394, 3.648], [10.566, 1.631, 11.472], [7.505, 2.247, 4.634], [9.724, 13.223, 4.968], [9.056, 4.648, 13.816], [14.06, 1.186, 9.584], [6.102, 7.614, 13.077], [6.651, 10.061, 10.226], [1.882, 4.424, 0.313], [12.411, 2.334, 0.596], [3.796, 12.265, 7.044], [3.172, 3.316, 4.732], [7.877, 10.52, 0.532], [10.657, 7.369, 2.534], [5.042, 1.078, 1.409], [11.395, 9.978, 3.106], [12.009, 11.839, 0.229], [2.144, 5.879, 4.256], [0.138, 2.81, 7.375], [12.446, 4.794, 11.229], [1.663, 9.43, 11.251], [6.345, 7.089, 1.666], [5.672, 4.37, 1.511]]}}, "structure_relaxed_by_dft": {"cubic_cell_side_angstrom": 14.128, "positions_angstrom": {"Ga": [[8.086, 2.381, 7.334], [5.518, 4.218, 4.329], [8.289, 10.225, 11.981], [9.509, 12.357, 0.139], [12.346, 10.331, 10.119], [12.055, 4.911, 14.006], [3.961, 7.573, 5.391], [1.107, 8.552, 7.369]], "Ge": [[2.588, 12.146, 13.914], [9.539, 2.099, 13.361], [7.162, 12.956, 6.309], [12.344, 9.73, 5.571]], "Sb": [[10.727, 13.344, 7.584], [2.371, 4.281, 7.857], [9.252, 4.414, 10.06], [2.009, 1.754, 1.464]], "Te": [[12.35, 8.187, 11.618], [0.895, 9.337, 4.848], [4.877, 13.995, 5.424], [10.511, 3.188, 7.894], [6.675, 13.481, 12.448], [1.507, 0.26, 13.189], [9.508, 6.72, 6.219], [6.347, 6.609, 4.963], [9.588, 7.942, 12.204], [12.946, 7.028, 1.137], [1.023, 10.45, 1.015], [9.638, 7.24, 9.032], [7.662, 0.036, 8.557], [4.064, 10.032, 4.194], [12.253, 6.656, 5.569], [3.569, 7.822, 7.944], [13.21, 12.573, 6.018], [1.531, 4.725, 10.626], [9.286, 0.542, 1.304], [11.362, 2.3, 4.637], [0.62, 10.664, 8.967], [2.9, 13.95, 9.508], [13.163, 3.961, 3.354], [12.477, 12.312, 11.911], [10.464, 10.573, 8.312], [9.376, 12.676, 11.624], [3.877, 10.918, 11.969], [7.522, 1.891, 11.636], [3.725, 3.641, 11.919], [4.292, 12.644, 1.779], [7.069, 10.397, 6.583], [3.193, 8.767, 1.528], [6.895, 10.287, 3.784], [1.727, 7.152, 13.6], [1.731, 13.666, 3.297], [9.03, 3.58, 3.141], [6.772, 7.726, 9.038], [6.312, 4.985, 12.151], [13.576, 6.598, 8.046], [4.537, 2.491, 8.806], [6.676, 4.356, 8.306], [13.009, 13.997, 3.625], [11.814, 1.801, 11.924], [7.205, 2.185, 4.828], [9.48, 13.278, 5.062], [9.441, 4.613, 0.021], [0.29, 0.789, 9.375], [6.019, 7.528, 12.999], [6.717, 10.355, 9.851], [2.86, 4.755, 0.3], [13.024, 2.649, 0.888], [3.302, 12.517, 7.114], [3.012, 3.614, 4.554], [7.352, 10.756, 0.283], [10.558, 7.32, 2.68], [4.88, 1.183, 1.275], [10.806, 10.0, 3.3], [11.839, 11.14, 0.288], [1.908, 6.286, 4.331], [0.571, 2.196, 7.079], [12.178, 4.608, 11.327], [1.881, 9.245, 11.18], [6.271, 7.115, 1.782], [6.306, 4.31, 1.794]]}}, "run_times": ["a learned potential's quench at 0.5 K/ps in LAMMPS, 4 melts to a run, 4 runs (400 atoms): 4,066 to 5,079 s each on 4 vCPUs (Intel Xeon).", "a learned potential's quench of 6 small cells in LAMMPS (80 atoms): 206 s on 4 vCPUs (AMD EPYC).", "r²SCAN-D3 relaxation, 6 runs (80 atoms): 283 to 1,072 s each on 16 vCPUs (AMD EPYC, Intel Xeon).", "r²SCAN-D3 single point, 6 runs (80 atoms): 10 to 24 s each on 16 vCPUs (AMD EPYC, Intel Xeon).", "HSE06 single point, 6 runs (80 atoms): 31 to 56 s each on 16 vCPUs (AMD EPYC, Intel Xeon)."]}